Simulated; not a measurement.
{"formula": "GdMoN3", "space_group": "C2/c", "property": "magnetic ordering temperature, exchange couplings and magnons", "method": {"name": "r²SCAN fit to collinear orders' energies, with a classical Monte Carlo", "program": "The DFT code and UppASD 6.0.2", "known_error": "Our tests had too few crystals with such spins to give its error."}, "notes": ["These values belong to the calculated collinear order, which may well not be the real one, and another order would have others.", "The couplings are from the energies of collinear orders, with the relaxed crystal held. 25 runs were made, in cells of up to 40 atoms. The k-meshes have 18 to 36 points.", "The model leaves out anisotropy, which can hold a collinear order against a small gain.", "The Curie–Weiss temperature is much rougher than an ordering temperature, and can have the wrong sign where couplings compete.", "A coupling's neighbours are the number of such pairs that an atom of its first site has, on average.", "With the same couplings, quantum spins S would have mean-field and Curie–Weiss temperatures (S + 1)/S times as large as these classical ones.", "The model leaves out the spins' dipolar energy, which matters where they order at a few kelvin.", "An element's sites are numbered as they come in the structure.", "The remaining notes are on the crystal's structure and ground state.", "The gap in r²SCAN is typically 20 to 30% too narrow, by our tests.", "r²SCAN can choose the wrong magnetic order, or give one to a crystal that really has none."], "caution": "Some of these results are doubtful; see the notes after them.", "structure": {"cell": {"a": 10.86, "b": 9.468, "c": 6.19, "beta": 109.45}, "sites": [["Gd", "4e", 0, 0.0885, 0.25], ["Gd", "4e", 0, 0.691, 0.25], ["Mo", "8f", 0.2095, 0.4075, 0.2436], ["N", "8f", 0.112, 0.1128, 0.652], ["N", "8f", 0.1351, 0.2439, 0.1452], ["N", "8f", 0.1424, 0.4841, 0.4728]], "relaxed_in": "r²SCAN", "starting_structure": "a guess, made by putting other elements into another crystal's structure, and relaxing or resizing it with learned potentials"}, "values": {"curie_temperature_K": null, "mean_field_temperature_K": null, "curie_weiss_temperature_K": -13, "model_keeps_the_order": false, "magnon_bandwidth_meV": null, "mean_spins_with_what_they_induce_μB": {"Gd1": 7.0, "Gd2": 7.0}, "chief_couplings": [{"pair": "Gd1–Gd1", "distance_Å": 3.52, "neighbours": 2, "spins": "parallel", "J_meV": -0.19}, {"pair": "Gd1–Gd1", "distance_Å": 6.1, "neighbours": 2, "spins": "parallel", "J_meV": -0.08}, {"pair": "Gd1–Gd1", "distance_Å": 6.19, "neighbours": 2, "spins": "parallel", "J_meV": -0.03}, {"pair": "Gd1–Gd1", "distance_Å": 7.2, "neighbours": 4, "spins": "parallel", "J_meV": -0.02}, {"pair": "Gd1–Gd2", "distance_Å": 3.73, "neighbours": 2, "spins": "opposed", "J_meV": -0.96}, {"pair": "Gd1–Gd2", "distance_Å": 3.76, "neighbours": 1, "spins": "opposed", "J_meV": -0.81}, {"pair": "Gd1–Gd2", "distance_Å": 5.52, "neighbours": 2, "spins": "opposed", "J_meV": 0.01}, {"pair": "Gd1–Gd2", "distance_Å": 5.7, "neighbours": 1, "spins": "opposed", "J_meV": -0.02}, {"pair": "Gd1–Gd2", "distance_Å": 6.81, "neighbours": 2, "spins": "opposed", "J_meV": -0.03}, {"pair": "Gd2–Gd2", "distance_Å": 4.76, "neighbours": 2, "spins": "parallel", "J_meV": -0.06}, {"pair": "Gd2–Gd2", "distance_Å": 5.4, "neighbours": 2, "spins": "parallel", "J_meV": -0.07}, {"pair": "Gd2–Gd2", "distance_Å": 6.19, "neighbours": 2, "spins": "parallel", "J_meV": -0.03}, {"pair": "Gd2–Gd2", "distance_Å": 7.2, "neighbours": 4, "spins": "parallel", "J_meV": -0.02}]}, "ground_state": {"method": "r²SCAN", "program": "dft", "energy_above_hull_meV_per_atom": 0, "magnetic_order": "ferrimagnetic"}, "notes_on_the_results": {"notes": ["They are fitted to E = −Σ J e·e over pairs of unit vectors, so a positive J favours parallel spins. There are 16 couplings, out to 7.2 Å, which take in those of longer bonds. Of the couplings, 3 are too small to tell from none, and taken as none. The fit misses the energies by 0.01 meV per spin, where those energies span 3.0 meV per spin. One of the orders lies 0.19 meV per spin below the calculated order.", "All of one atom's couplings add up to: Gd1 +2.09, Gd2 +2.38 meV. In such a sum each counts as positive where it favours this order. In the model, parallel spins lie 2.8 meV per spin above this order, with the structure held.", "Cooled in UppASD, the model ends in another collinear order, 0.19 meV per spin below this order. That gain is 14.4% of the cooled state's energy. In that state the Gd2–Gd2 pairs at 5.40 Å that are parallel in this order have a mean cosine of −1.00, and the Gd1–Gd1 pairs at 6.10 Å that are parallel in this order have a mean cosine of −1.00.", "In a classical Monte Carlo (UppASD) the cooled state orders at 3.8 K, against 10 K in mean field. Since that state isn't the collinear order that was calculated, neither of its temperatures is given as a value.", "The remaining notes are on the crystal's structure and ground state.", "Its opposed Gd moments are equal, as in an antiferromagnet, and it counts as ferrimagnetic only because no symmetry relates their sites."]}, "run_times": {"this_property": ["r²SCAN single point, 5 runs (20 atoms, 36 k-points, spin-polarised): 32 to 63 s each on 4 vCPUs (Intel Xeon), summing to 4.1 min.", "r²SCAN single point, 20 runs (40 atoms, spin-polarised): from 7 s (18 k-points) to 39 s (20 k-points) on 16 vCPUs, summing to 7.7 min.", "UppASD, classical Heisenberg Monte Carlo temperature scan with the model's ground state (4 spins and 36 couplings per cell, supercells of some thousands of spins): 31 s on 16 vCPUs (Intel Xeon).", "Together these used 2.5 vCPU-hours."]}}